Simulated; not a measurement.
{"formula": "InCr5Se8", "space_group": "F-43m", "property": "orbital make-up of the electronic states", "method": {"name": "r²SCAN, with Löwdin's projections of the states", "program": "our DFT code", "known_error": "In our tests on 61 crystals, our DFT code and VASP agreed within 0.05 eV on a centre and 1 point on a share nine times in ten, but another choice of orbitals often changes a share by 10 to 60% of itself, and typically moves a centre by 0.1 eV, or by 0.3 for an early metal's d and 0.7 for a metal's p."}, "notes": ["Our DFT code projects the states on free atoms' orbitals, made orthogonal by Löwdin's method, and our own script averages over energy, so counts and shares are approximate.", "A shell's centre is the mean energy of the middle 80% of its filled states, over all its element's atoms, and its marks are the means around their 10% and 90% points. Its count includes its share of the bonds, so a formally empty shell has one too.", "Energies are from the Fermi level, and states are counted down to −17 eV. A shell may have gaps between its marks, so its centre is a mean and needn't be a level. Weight in a distant band can pull a mark far out, and the centre too.", "Densities of states are of both spins, and are converged to about 5%, except beside narrow peaks and in dips. Those at the Fermi level are averaged over about 0.1 eV, so beside a steep edge they take in its tail.", "The rest of the states lies in shells that aren't named, such as most elements' outer s, or in no orbital, as between the atoms. Most metals' empty p shells aren't projected on, so their neighbours' counts and shares take in part of that weight.", "These states are calculated without spin–orbit coupling, which would split In 5p and Se 4p.", "The remaining notes are on the crystal's structure and ground state.", "r²SCAN can give a metal moments that are too large, or that the real one lacks, and can choose the wrong order.", "r²SCAN's large moments on Cr made several metals' volumes over 5% too large in our tests."], "caution": "Some of these results are doubtful; see the notes after them.", "structure": {"cell": {"a": 10.749}, "sites": [["In", "4a", 0, 0, 0], ["Cr", "4c", 0.25, 0.25, 0.25], ["Cr", "16e", 0.6213, 0.6213, 0.6213], ["Se", "16e", 0.3853, 0.3853, 0.3853], ["Se", "16e", 0.8611, 0.8611, 0.8611]], "relaxed_in": "r²SCAN", "starting_structure": "a guess, made by putting other elements into a known structure and scaling its cell"}, "values": {"filled_shells": {"In 5s": {"electrons_per_atom": 1.0, "centre_eV": -7.08, "lower_mark_eV": -13.8, "upper_mark_eV": -3.6}, "In 5p": {"electrons_per_atom": 1.6, "centre_eV": null, "lower_mark_eV": null, "upper_mark_eV": -1.9}, "Cr 3d": {"electrons_per_atom": 4.7, "centre_eV": -2.36, "lower_mark_eV": -4.7, "upper_mark_eV": -0.7}, "Se 4p": {"electrons_per_atom": 4.7, "centre_eV": -3.45, "lower_mark_eV": -5.4, "upper_mark_eV": -1.7}}, "states_at_the_fermi_level_per_eV_per_atom": 0.022, "mean_states_per_eV_per_atom_in_ranges_from_the_fermi_level": {"−1.5 to 0 eV": 0.39, "−0.3 to 0 eV": 0.48, "0 to 0.3 eV": 0.008, "0 to 1.5 eV": 0.33}, "shares_at_the_fermi_level_percent": {"Cr 3d": 54, "Se 4p": 37, "In 5s": 1, "In 5p": 1, "the rest": 8}, "states_at_the_fermi_level_per_eV_per_atom_of_its_element": {"In 5s": 0.003, "In 5p": 0.002, "Cr 3d": 0.033, "Se 4p": 0.014}}, "ground_state": {"method": "r²SCAN", "program": "our DFT code", "energy_above_hull_meV_per_atom": 0, "magnetic_order": "ferromagnetic"}, "notes_on_the_results": {"notes": ["Part of In 5p lies far down, among the s bands, which pull its lower mark down to −13.7 eV, and can pull its centre too, which comes out at −6.35 eV, so neither is given as a value.", "Averaged over about 0.1 eV, the curve that gives the ranges' means has 0.089 at its own Fermi level, so the figures at the Fermi level depend much on how the states are smeared and sampled.", "Within 1.5 eV of the Fermi level the density of states, per eV and atom and averaged over about 0.1 eV, is highest (0.71) at +1.40 eV. Within 1.5 eV of the Fermi level it is lowest (0.007) at +0.20 eV.", "The remaining notes are on the crystal's structure and ground state.", "The Cr ions lie on a symmetry axis and, by a rough count from the net moment, may have their d level partly filled, and no run started from a Jahn–Teller distortion that alternates from ion to ion. So r²SCAN could have missed a gap that needs such a distortion, or an order of the orbitals or charges.", "The ground state's bands, in r²SCAN, touch or overlap only slightly, and that functional can close a real gap."]}, "run_times": {"this_property": ["Our DFT code, r²SCAN single point with density of states (14 atoms, 6×6×6 k-mesh, 11×11×11 k-mesh for the density of states, spin-polarised): 86 s on 16 vCPUs (Intel Xeon)."]}}